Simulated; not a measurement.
{"formula": "GeB3", "space_group": "Imma", "property": "lattice thermal conductivity", "of": {"temperature_K": 300}, "method": {"name": "the phonons' Boltzmann equation with three-phonon, four-phonon and isotope scattering, and wave-like tunnelling between branches, on forces from r²SCAN", "program": "The DFT code, phono3py 4.13 and FourPhonon 1.3, with our own scripts for the force constants", "known_error": "Our test against measurement left out runs that failed such a check."}, "notes": ["An element's sites are numbered in the order in which the structure lists them.", "Wavevectors q are in the reciprocal axes of the conventional cell.", "The remaining notes are on the crystal's structure and ground state.", "The gap in r²SCAN is typically 20 to 30% too narrow, by our tests."], "caution": "Some of these results are doubtful; see the notes after them.", "structure": {"cell": {"a": 8.471, "b": 12.801, "c": 6.273}, "sites": [["Ge", "8h", 0, 0.1521, 0.0037], ["Ge", "8i", 0.2262, 0.25, 0.5595], ["B", "8h", 0, 0.0673, 0.7254], ["B", "8h", 0, 0.072, 0.2803], ["B", "16j", 0.1086, 0.1099, 0.5031], ["B", "16j", 0.1749, 0.0015, 0.3449]], "relaxed_in": "r²SCAN", "starting_structure": "a guess, made by putting other elements into another crystal's structure, and relaxing or resizing it with learned potentials"}, "values": {"conductivity_W_per_m_K": null}, "ground_state": {"method": "r²SCAN", "program": "dft", "energy_above_hull_meV_per_atom": 0, "magnetic_order": "none"}, "notes_on_the_results": {"notes": ["The conductivity isn't settled, since the mesh of phonons is too coarse for it.", "The solution itself came to 27.3 W/(m K), as a mean over directions. That and the figures below may be far off, and count as no values. The force constants were fitted to the forces in 46 randomly displaced supercells, with Born charges found by perturbation theory with r²SCAN.", "By direction, the solution came to 27.6 W/(m K) along a, 24.7 along b and 29.5 along c.", "The heat capacity is 2.19 MJ/(m³ K). In displacements as large as classical thermal motion's, the cubic forces are 13% of the harmonic ones. The strongest bonds set that figure, which says little of a loosely held atom. Over all the modes, most of which carry little heat, the phonons' widths are on average 0.3% of their frequencies. Four-phonon collisions make 5% of the scattering of those that carry the heat.", "Half of the heat is carried by phonons below 80 cm⁻¹, and nine tenths below 337, in a spectrum that reaches 1048. Half is carried by free paths of over 290 nm, in modes that hold 0.37% of the heat capacity. Half is carried by phonons that are faster than 4.7 km/s, and half by those that live longer than 58 ps. These medians follow whichever modes still carry the heat, so more scattering can raise them.", "By frequency, in steps of 50 cm⁻¹ from zero, the shares of the heat are 15, 51, 8, 8, 2, 2, 5 and 4%, with 5% above 400. By branch, counted from the lowest at each wavevector, the first 6 carry 26, 28, 17, 0, 1 and 1%, and the other 90 together 27%.", "These are the 8 modes with the largest shares of the heat on this mesh of 150 wavevectors, each with its number of equivalent wavevectors, its frequency, speed and lifetime, and their joint share: branch 2 at q = (1/5, 0, 0), ×2, 44 cm⁻¹, 5.2 km/s, 300 ps, 7.4%; branch 1 at q = (0, 1/3, 0), ×2, 45 cm⁻¹, 4.9 km/s, 250 ps, 6.2%; branch 3 at q = (0, 1/3, 0), ×2, 81 cm⁻¹, 8.8 km/s, 76 ps, 6.1%; branch 1 at q = (1/5, 1/3, 0), ×4, 61 cm⁻¹, 4.7 km/s, 160 ps, 6.0%; branch 1 at q = (0, 0, 1/5), ×2, 57 cm⁻¹, 5.3 km/s, 150 ps, 5.8%; branch 2 at q = (0, 0, 1/5), ×2, 58 cm⁻¹, 4.7 km/s, 160 ps, 4.7%; branch 3 at q = (1/5, 0, 0), ×2, 64 cm⁻¹, 7.4 km/s, 82 ps, 4.0%; branch 2 at q = (1/5, 1/3, 0), ×4, 64 cm⁻¹, 4.6 km/s, 78 ps, 2.9%. The modes nearest Γ also stand for the longer waves that the mesh misses, so their shares, and those of the lowest frequencies, depend on the mesh.", "It would be 8% higher without four-phonon scattering, 20% higher with one isotope of each element, and the same by relaxation times, which treat every collision as resisting the flow. Tunnelling between modes gives 1% of it, or 0.24 W/(m K), which is left out of the shares of the heat above. Our own correction for the longest sound waves, which phono3py's mesh samples poorly, gives 23% of the conductivity. In grains of 100 nm, whose walls scatter every phonon, it is 10.1 W/(m K), or 37% as much. Of the heat in those grains, tunnelling aside, half is carried below 178 cm⁻¹ and nine tenths below 417, and the lowest three branches carry 34%. With the bulk crystal's tunnelling, the conductivity within such a grain is 10.9 W/(m K) along a, 7.00 along b and 12.4 along c.", "By the fitted force constants, the lowest optical mode at Γ is 117 cm⁻¹, moving the atoms mostly along c, with 98% of its kinetic energy on Ge (96% on Ge2); and the lowest mode of the waves that double the cell, at q = (0, 1/2, 1/2), is 98 cm⁻¹, with 96% of its kinetic energy on Ge (57% on Ge2 and 39% on Ge1).", "A separate calculation of its harmonic spectrum, by frozen waves, found no imaginary mode at its own wavevectors."]}, "run_times": {"this_property": ["Drawing of randomly displaced supercells: 4 s on 4 vCPUs (AMD EPYC).", "r²SCAN single point, 50 runs: from 10 s (96 atoms, 4 k-points) to 59 s (160 atoms, 12 k-points) on 16 vCPUs (AMD EPYC), summing to 22 min.", "r²SCAN DFPT permittivity and Born charges with their ground state (32 atoms, 72 k-points, further k-points of its own for the field's response): 41 s on 16 vCPUs (AMD EPYC).", "phono3py and FourPhonon, phonon Boltzmann transport with three-phonon scattering and randomly sampled four-phonon processes, after a fit of force constants to given forces (32 atoms, 150 three-phonon q-points): 5.9 min on 16 vCPUs (AMD EPYC).", "Together these used 7.6 vCPU-hours."]}}